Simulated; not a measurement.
{"series": "Competing phases: perovskite ATiO₃ with 1 Ti vacancy and 2 O vacancies in 8 formula units, in the lowest arrangement found, stress-free", "what_changes": "A", "about": "These values are gathered from the members' own records, and the series may have further members that aren't given here. A pair of members is compared in the methods that have both. The methods disagree on it if two put it in opposite orders, each by more than any stated margin, and it's otherwise too close to tell if one is within that margin. Signs are counted likewise. A percentage is null where the mean size is within the margin. Agreement between methods doesn't show that they're right.", "quantities": [{"quantity": "its energy over the compounds into which it could split, in meV per formula unit", "methods_and_checks": ["DFT in VASP at 0 K, in small ordered cells, from structures that the learned potential PET-MAD proposed. Each functional has its own relaxations, but for HSE06, which is on the r²SCAN+rVV10 structures. For such cells it has no check against measurements. A doped cell is one arrangement in one shape of cell, either of which can decide the sign of a change."], "members": [{"member": "Ba", "r²SCAN+rVV10": 282.5, "PBEsol": 237.8, "LDA": 273.9, "HSE06": 224.1}, {"member": "Ca", "r²SCAN+rVV10": 452.2, "PBEsol": 388.1, "LDA": 440.6, "HSE06": 387.3}, {"member": "Sr", "r²SCAN+rVV10": 370.6, "PBEsol": 318.9, "LDA": 361.6, "HSE06": 318.7}], "agreement": {"margin": 1.5, "all methods": {"on_each_member's_sign": {"agree": 3, "disagree": 0}, "on_each_pair's_order": {"agree": 3, "disagree": 0}}, "PBEsol against r²SCAN+rVV10": {"on_each_member's_sign": {"agree": 3, "disagree": 0}, "on_each_pair's_order": {"agree": 3, "disagree": 0}, "mean_difference": -53.5, "mean_absolute_difference_as_percent_of_the_mean_size": 14.5, "mean_absolute_difference_in_changes_between_members_as_percent_of_their_mean_size": 11.4}, "LDA against r²SCAN+rVV10": {"on_each_member's_sign": {"agree": 3, "disagree": 0}, "on_each_pair's_order": {"agree": 3, "disagree": 0}, "mean_difference": -9.73, "mean_absolute_difference_as_percent_of_the_mean_size": 2.6, "mean_absolute_difference_in_changes_between_members_as_percent_of_their_mean_size": 1.8}, "HSE06 against r²SCAN+rVV10": {"on_each_member's_sign": {"agree": 3, "disagree": 0}, "on_each_pair's_order": {"agree": 3, "disagree": 0}, "mean_difference": -58.4, "mean_absolute_difference_as_percent_of_the_mean_size": 15.9, "mean_absolute_difference_in_changes_between_members_as_percent_of_their_mean_size": 7.7}}}]}